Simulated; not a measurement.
{"series": "Selective deposition: SiH₃(NiPr₂) [(diisopropylamino)silane] on a layer of each inhibitor on bare Ru(0001)", "what_changes": "the inhibitor", "about": "These values are gathered from the members' own records, and the series may have further members that aren't given here. A pair of members is compared in the methods that have both. The methods disagree on it if two put it in opposite orders, each by more than any stated margin, and it's otherwise too close to tell if one is within that margin. Signs are counted likewise. A percentage is null where the mean size is within the margin. Agreement between methods doesn't show that they're right.", "quantities": [{"quantity": "the whole precursor's adsorption energy on the full layer, in eV", "methods_and_checks": ["Plane-wave PAW DFT on slabs in the DFT code. Learned potentials proposed the structures, r²SCAN+rVV10 converged them, and any other method is a single point on those. Energies have no zero-point terms. Each member has the fastest of its searched reactions, by transition-state theory at 250 °C and 10 Pa, so the sort can change along the series. A product can fall back until its by-product leaves, or until a further step uses it up, which is assumed to take a second. An H atom that splits off an arriving molecule on a metal is assumed not to return. The layer is one packing in a small periodic cell, on an ideal slab, and a missing molecule repeats in every cell. A real layer has a range of gaps, and boundaries and dirt, and can spread aside to make room. A co-reactant can also change it, as by hydrolysing a silane's remaining ligands. So these numbers don't say whether a real film grows. No barrier in a layer has been checked against a measurement. Forty cases on layers were searched again, from another seed and with twice the effort. In r²SCAN+rVV10, 76 bound states moved by 0.06 eV on average (5% of the binding), and three were lower by 0.2 to 0.9 eV. 126 reactions' tops moved by 0.15 eV (13% of their mean distance from the gas's level): 12 were lower by 0.2 to 1.3 eV, and 14 higher by 0.2 to 1.0. So the fastest rate at 250 °C moved over a hundredfold on 17 of 75 faces. Both searches share their potentials and their rules for sites, and can miss the same path. These are calculated steps on ideal slabs, and no forecast of whether or where a film grows, even where the methods agree. A rule that we built on such steps called 22 of 50 published cases of selective deposition rightly (44%), where always saying “no selectivity” gets 25."], "members": [{"member": "BuSH [butanethiol]", "r²SCAN+rVV10": -0.41, "rev-vdW-DF2": -0.33, "optB88-vdW": -0.52}, {"member": "SiMe₃(NMe₂) [(dimethylamino)trimethylsilane]", "r²SCAN+rVV10": -0.55, "rev-vdW-DF2": -0.49, "optB88-vdW": -0.69}, {"member": "aniline", "r²SCAN+rVV10": -3.36, "rev-vdW-DF2": -2.81, "optB88-vdW": -2.66}], "agreement": {"margin": 0.1, "all methods": {"on_each_member's_sign": {"agree": 3, "disagree": 0}, "on_each_pair's_order": {"agree": 3, "disagree": 0}}, "rev-vdW-DF2 against r²SCAN+rVV10": {"on_each_member's_sign": {"agree": 3, "disagree": 0}, "on_each_pair's_order": {"agree": 3, "disagree": 0}, "mean_difference": 0.23, "mean_absolute_difference_as_percent_of_the_mean_size": 16.0, "mean_absolute_difference_in_changes_between_members_as_percent_of_their_mean_size": 16.6}, "optB88-vdW against r²SCAN+rVV10": {"on_each_member's_sign": {"agree": 3, "disagree": 0}, "on_each_pair's_order": {"agree": 3, "disagree": 0}, "mean_difference": 0.15, "mean_absolute_difference_as_percent_of_the_mean_size": 22.0, "mean_absolute_difference_in_changes_between_members_as_percent_of_their_mean_size": 28.5}}}, {"quantity": "the whole precursor's adsorption energy on the layer with one molecule missing, in eV", "methods_and_checks": ["Plane-wave PAW DFT on slabs in the DFT code. Learned potentials proposed the structures, r²SCAN+rVV10 converged them, and any other method is a single point on those. Energies have no zero-point terms. Each member has the fastest of its searched reactions, by transition-state theory at 250 °C and 10 Pa, so the sort can change along the series. A product can fall back until its by-product leaves, or until a further step uses it up, which is assumed to take a second. An H atom that splits off an arriving molecule on a metal is assumed not to return. The layer is one packing in a small periodic cell, on an ideal slab, and a missing molecule repeats in every cell. A real layer has a range of gaps, and boundaries and dirt, and can spread aside to make room. A co-reactant can also change it, as by hydrolysing a silane's remaining ligands. So these numbers don't say whether a real film grows. No barrier in a layer has been checked against a measurement. Forty cases on layers were searched again, from another seed and with twice the effort. In r²SCAN+rVV10, 76 bound states moved by 0.06 eV on average (5% of the binding), and three were lower by 0.2 to 0.9 eV. 126 reactions' tops moved by 0.15 eV (13% of their mean distance from the gas's level): 12 were lower by 0.2 to 1.3 eV, and 14 higher by 0.2 to 1.0. So the fastest rate at 250 °C moved over a hundredfold on 17 of 75 faces. Both searches share their potentials and their rules for sites, and can miss the same path. These are calculated steps on ideal slabs, and no forecast of whether or where a film grows, even where the methods agree. A rule that we built on such steps called 22 of 50 published cases of selective deposition rightly (44%), where always saying “no selectivity” gets 25."], "members": [{"member": "BuSH [butanethiol]", "r²SCAN+rVV10": -0.54, "rev-vdW-DF2": -0.52, "optB88-vdW": -0.76}, {"member": "SiMe₃(NMe₂) [(dimethylamino)trimethylsilane]", "note": "No sound bound state of the whole precursor was found, but a pose reacted as DFT relaxed it."}, {"member": "aniline", "r²SCAN+rVV10": -3.83, "rev-vdW-DF2": -3.27, "optB88-vdW": -3.11}], "agreement": {"margin": 0.1, "all methods": {"on_each_member's_sign": {"agree": 2, "disagree": 0}, "on_each_pair's_order": {"agree": 1, "disagree": 0}}, "rev-vdW-DF2 against r²SCAN+rVV10": {"on_each_member's_sign": {"agree": 2, "disagree": 0}, "on_each_pair's_order": {"agree": 1, "disagree": 0}, "mean_difference": 0.29, "mean_absolute_difference_as_percent_of_the_mean_size": 13.3, "mean_absolute_difference_in_changes_between_members_as_percent_of_their_mean_size": 16.4}, "optB88-vdW against r²SCAN+rVV10": {"on_each_member's_sign": {"agree": 2, "disagree": 0}, "on_each_pair's_order": {"agree": 1, "disagree": 0}, "mean_difference": 0.25, "mean_absolute_difference_as_percent_of_the_mean_size": 21.5, "mean_absolute_difference_in_changes_between_members_as_percent_of_their_mean_size": 28.6}}}]}